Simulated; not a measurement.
{"formula": "Ca3TaAs3O", "space_group": "Pnma", "property": "band gap", "method": {"name": "HSE06, without phonons or spin–orbit coupling, but for the values that name the coupling", "program": "dft", "known_error": "In our tests on 150 semiconductors to which it gave 1 to 4 eV, HSE06 missed the measured gap by 0.3 eV on average, and was up to about 1 eV too narrow in ionic ones."}, "notes": ["HSE06's band edges were sought on its k-mesh, at points where the ground state's bands lie at or near their edges, and where its own levels pointed to a narrower gap. So a place that symmetry doesn't fix is usually taken from those bands, and is only rough.", "The change that spin–orbit coupling makes to the gap is from HSE06 made self-consistent with it.", "Coordinates of k are in the reciprocal axes of the conventional cell."], "values": {"band_gap_eV": 1.92, "gap_type": "indirect", "valence_top_at": "near k = (0, 0.24, 0)", "conduction_bottom_at": "near k = (0, 0.33, 0.22)", "least_direct_gap_eV": 1.95, "least_direct_gap_at": "near k = (0, 0.32, 0.16)", "band_gap_with_spin_orbit_eV": 1.89, "least_direct_gap_with_spin_orbit_eV": 1.92}, "structure": {"cell": {"a": 6.108, "b": 10.306, "c": 12.439}, "sites": [["Ca", "4c", 0.233, 0.25, 0.127], ["Ca", "8d", 0.249, 0.5421, 0.3747], ["Ta", "4c", 0.1548, 0.25, 0.5506], ["As", "4c", 0.2395, 0.25, 0.3602], ["As", "8d", 0.2378, 0.5415, 0.1282], ["O", "4c", 0.3467, 0.25, 0.9442]], "relaxed_in": "r²SCAN", "starting_structure": "a guess, made by putting other elements into another crystal's structure, and relaxing or resizing it with learned potentials"}, "ground_state": {"method": "r²SCAN", "program": "dft", "energy_above_hull_meV_per_atom": 0, "band_gap_eV": 1.59, "band_gap_with_spin_orbit_eV": 1.57, "magnetic_order": "none"}, "notes_on_the_results": {"notes": ["At their nearest, the two edges' k-points lie 0.13 Å⁻¹ apart."]}, "run_times": {"this_property": ["HSE06 single point with band energies (32 atoms, 18 k-points, bands at 9 k-points): 60 s on 32 vCPUs (AMD EPYC).", "HSE06 single point with band energies (32 atoms, 6 k-points, bands at 3 k-points): 48 s on 16 vCPUs (AMD EPYC).", "HSE06+SOC single point with band energies (32 atoms, 6 k-points, bands at 3 k-points): 3.5 min on 32 vCPUs (Intel Xeon).", "Together these used 2.6 vCPU-hours."]}}